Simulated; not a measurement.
{"property": "nucleation of a metal on a surface: a small cluster, flat against heaped", "metal": "Mn", "atoms": 2, "substrate": "Ir(111)", "series": ["Mn clusters on Ir(111), by the number of atoms", "Clusters of 2 atoms on Ir(111), by the metal", "Clusters of 2 Mn atoms, by the substrate"], "slab": "The slab was cut from the bulk crystal, and its lowest 32 atoms are held. Its cell has 64 atoms.", "method": "Plane-wave PAW DFT, with a dipole correction, a 3×3 k-mesh and 0.15 eV of Gaussian smearing, from which the energies are extrapolated to none. r²SCAN+rVV10 (cutoff 570 eV) chose the structures. RPBE (420 eV) and PBEsol (420 eV) relaxed those again wherever they give a value, with no wider search. Each of these has its own lattice constant. In the DFT code each final energy had a search for lower electronic states with collinear spins, which doesn't try every magnetic order. There is no spin–orbit, zero-point or thermal term, and no vibrations were calculated. The free atom is in each method's lowest state, which needn't be the real atom's.", "search": "The learned potentials PET-MAD-S v1.6.0 and PET-OMat-S v1.0.0 (with D3) relaxed 200 random, grown and altered starts, and any that split or came within 4.3 Å of its periodic image was dropped. r²SCAN+rVV10 at 450 eV on a 2×2 k-mesh shifted off Γ began to relax 8 of their low structures, and went on with 6, of which 5 had the full settings. A potential also chose some of the relaxations' steps, but every structure here ends on DFT's own forces (at most 0.06 eV/Å, or 0.08 in the other relaxed methods).", "definitions": "A cluster is heaped if an atom sits on top of others, or stands over 1.2 Å above one and clearly further from the slab, so an upright one counts. Any other is called flat, and can be tilted, puckered or even three-dimensional. Either may be a saddle. One under which a bond of the slab has parted counts apart, as reacted. Reactions, alloying and defects weren't searched for. But for their difference, the energies are of the lower of flat and heaped, and a positive binding is a gain.", "known_errors": "This method missed our own marks against measurements. In r²SCAN+rVV10, dimers' binding on metals had a median error of 47% (0.09 eV; always guessing the measured median gives 34%), too strong in 6 of 14, with the right sign in 10 of 11 changes over 0.1 eV. Lone atoms' binding, nearly all on metals, had a median error of 26% (0.53 eV; always guessing the measured median gives 15%), too strong in 21 of 26, with the right sign in 48 of 62 changes over 0.1 eV. Whether the flat cluster of six is the lower gave the observed wetting in 50 of 59 pairs, and wrongly said 'wets' in 9 and 'does not wet' in 0, while guessing that metals alone are wetted gets 50. No nitride, silica or passivated face was among these. A search of twice the effort from another seed, on 25 random pairs of this sort, ended over 0.1 eV lower for 8 of 129 structures and as much higher for 1 (by at most 1.2 eV, or 11% of that one's binding against free atoms). It found 6 forms that the first hadn't, and missed 3. With a denser mesh (and a metal one layer thicker) or a wider sheet, the binding per atom of 12 clusters of four against free atoms moved by at most 0.09 eV (2%). Heaped less flat moved by at most 0.11 eV (10% of its mean size), but for one case whose new search missed the lowest heap, by 2.0 eV.", "energies_eV": {"binding per atom, against lone adatoms": {"r²SCAN+rVV10": -0.03, "RPBE": -0.01, "PBEsol": 0.01}, "binding of the last atom, against a lone adatom": {"r²SCAN+rVV10": -0.06, "RPBE": -0.02, "PBEsol": 0.02}, "binding per atom, against free atoms": {"r²SCAN+rVV10": 3.92, "RPBE": 3.28, "PBEsol": 4.21}}, "agreement_on_the_sign": {"binding per atom, against lone adatoms": "too close to tell, as a value is within 0.04 eV of zero"}, "forms_not_found": {"heaped": "Of the heaped structures that r²SCAN+rVV10 followed, 2 became flat."}, "structures_in_r²SCAN+rVV10": {"surface_cell_ang": [[10.84, 0.0], [5.42, 9.39]], "flat": {"shape": "a line", "raised_atoms": 0, "distances_between_neighbours_ang": [2.94], "each_atom's_nearest_in_the_slab_ang": ["Ir 2.51, Ir 2.53, Ir 2.56", "Ir 2.52, Ir 2.53, Ir 2.56"], "heights_over_the_clean_slab's_highest_atom_but_H_ang": [2.0, 2.0], "largest_move_of_a_slab_atom_but_H_ang": 0.1, "bader_charge_e": 1.44, "atoms'_Hirshfeld_moments_muB": [4.4, -4.4], "moment_of_the_cell_muB": 0.0, "work_function_eV": 4.29, "binding_within_the_cluster_lifted_off_and_frozen_eV": 0.4, "binding_of_that_frozen_cluster_to_the_slab_eV": 7.44, "distance_to_its_periodic_image_ang": 7.9, "atoms_from_its_middle_ang": ["Mn -0.73 -1.27 0.00", "Mn 0.73 1.27 0.00"], "nearest_slab_atoms_ang": ["Ir -0.64 -2.83 -1.97", "Ir 2.13 1.97 -1.97", "Ir -0.69 1.98 -1.96", "Ir -2.06 -0.39 -1.96", "Ir 0.75 -0.44 -1.91"]}}, "lone_adatom": {"binding_against_the_free_atom_eV": {"r²SCAN+rVV10": 3.95, "RPBE": 3.29, "PBEsol": 4.2}, "in_r²SCAN+rVV10": {"each_atom's_nearest_in_the_slab_ang": ["Ir 2.53, Ir 2.53, Ir 2.53"], "heights_over_the_clean_slab's_highest_atom_but_H_ang": [1.97], "largest_move_of_a_slab_atom_but_H_ang": 0.07, "bader_charge_e": 0.83, "atoms'_Hirshfeld_moments_muB": [4.4], "moment_of_the_cell_muB": 4.0, "work_function_eV": 4.69}}, "free_atom's_unpaired_electrons": {"r²SCAN+rVV10": 5.0, "RPBE": 5.0, "PBEsol": 5.0}, "clean_slab_in_r²SCAN+rVV10": {"work_function_eV": 5.57}, "run_times": ["search for a cluster's structures on the learned potential PET-MAD-S v1.6.0, 2 runs (65 to 66 atoms): 165 to 244 s each on 8 vCPUs (AMD EPYC, Intel Xeon).", "search for a cluster's structures on the learned potential PET-OMat-S v1.0.0, 2 runs (65 to 66 atoms): 54 to 201 s each on 8 vCPUs (AMD EPYC, Intel Xeon).", "r²SCAN+rVV10 points of a first look at a cluster (first steps chosen on PET-MAD-S v1.6.0, corrected to them), in the DFT code, 5 runs (65 to 66 atoms): 21 to 28 s each on one H100.", "r²SCAN+rVV10 points of a first look at a cluster (first steps chosen on PET-OMat-S v1.0.0, corrected to them), in the DFT code, 7 runs (65 to 66 atoms): 17 to 30 s each on one H100.", "r²SCAN+rVV10 points that relax a cluster (first steps chosen on PET-MAD-S v1.6.0, corrected to them), in the DFT code, 3 runs (65 to 66 atoms): 18 to 23 s each on one H100.", "r²SCAN+rVV10 points that relax a cluster (first steps chosen on PET-OMat-S v1.0.0, corrected to them), in the DFT code, 2 runs (66 atoms): 73 to 96 s each on one H100.", "r²SCAN+rVV10 points that relax a cluster, with the search for lower states (first steps chosen on PET-OMat-S v1.0.0, corrected to them), in the DFT code, 7 runs (65 to 66 atoms): 39 to 70 s each on one H100.", "RPBE points that relax a cluster, with the search for lower states (first steps chosen on PET-OMat-S v1.0.0, corrected to them), in the DFT code, 2 runs (65 to 66 atoms): 24 to 29 s each on one H100.", "PBEsol points that relax a cluster, with the search for lower states (first steps chosen on PET-OMat-S v1.0.0, corrected to them), in the DFT code, 2 runs (65 to 66 atoms): 24 to 29 s each on one H100.", "r²SCAN+rVV10 single points of a cluster lifted off its slab, with the search for lower states, in the DFT code (2 atoms): 12 s on one H100.", "r²SCAN+rVV10 relaxation of a bulk metal in the DFT code (1 atoms): 12 s on 8 vCPUs (AMD EPYC).", "r²SCAN+rVV10 relaxation of a clean slab (64 atoms): 576 s on 16 vCPUs (AMD EPYC).", "test of whether clusters break a slab's bonds, on the learned potential PET-MAD-S v1.6.0 (68 atoms): 167 s on 4 vCPUs (AMD EPYC).", "test of whether clusters break a slab's bonds, on the learned potential PET-OMat-S v1.0.0 (68 atoms): 55 s on 4 vCPUs (AMD EPYC).", "RPBE relaxation of a bulk metal in the DFT code (1 atoms): 9 s on 8 vCPUs (AMD EPYC).", "RPBE relaxation of a clean slab, 2 runs (64 atoms): 17 to 222 s each on 16 vCPUs (AMD EPYC).", "PBEsol relaxation of a bulk metal in the DFT code (1 atoms): 8 s on 8 vCPUs (AMD EPYC).", "PBEsol relaxation of a clean slab, 2 runs (64 atoms): 17 to 204 s each on 16 vCPUs (AMD EPYC).", "r²SCAN+rVV10 single point of a clean slab, with the search for lower states, in the DFT code (64 atoms): 574 s on 16 vCPUs (AMD EPYC).", "r²SCAN+rVV10 states of a free atom in the DFT code (1 atoms): 38 s on 8 vCPUs (AMD EPYC).", "RPBE single point of a clean slab, with the search for lower states, in the DFT code (64 atoms): 209 s on 16 vCPUs (AMD EPYC).", "RPBE states of a free atom in the DFT code (1 atoms): 13 s on 8 vCPUs (AMD EPYC).", "PBEsol single point of a clean slab, with the search for lower states, in the DFT code (64 atoms): 223 s on 16 vCPUs (AMD EPYC).", "PBEsol states of a free atom in the DFT code (1 atoms): 10 s on 8 vCPUs (AMD EPYC)."]}